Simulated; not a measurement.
{"series": "Local modes of Si_Hf–Si_Hf(0) across hosts", "what_changes": "the host", "about": "These values are gathered from the members' own records, and the series may have further members that aren't given here. A pair of members is compared in the methods that have both. The methods disagree on it if two put it in opposite orders, each by more than any stated margin, and it's otherwise too close to tell if one is within that margin. Signs are counted likewise. A percentage is null where the mean size is within the margin. Agreement between methods doesn't show that they're right.", "quantities": [{"quantity": "the harmonic wavenumber of the highest local vibrational mode of the defect's light atoms and their neighbours, in cm⁻¹", "methods_and_checks": ["Plane-wave PAW DFT in VASP, by finite displacements, in cells of 64 to 224 sites. Each method relaxes the defect itself, on one fixed lattice. A mode counts as local only outside the host's phonon bands, so a defect with none may still vibrate faster than one whose mode lies in a gap between them. Another method's value is for the mode that is highest in r²SCAN, though it may not be that method's own highest. It's r²SCAN's value times their ratio, which may be from a smaller cell or fewer k-points. A small v is a vacancy. For modes of heavier atoms, r²SCAN passed a check against 45 measured lines in semiconductors, with none in an oxide. It found no mode for one. Its harmonic values of the rest were 2.0% off on average and 9% at worst, and its changes between defects in one host were 8% off, with the right sign in 269 of the 270 that were over 3%. HSE06 was about 2% off, and PBEsol and RPBE 3 to 4% too low."], "members": [{"member": "Hf₀.₅Zr₀.₅O₂ in hafnia's polar orthorhombic form, with Hf and Zr in alternate (001) planes", "note": "In r²SCAN it lies 6% above the host's phonon bands, but so near them that the longest longitudinal optical waves, which the cell lacks, may reach it. It's mostly a motion of the atoms about the light ones.", "r²SCAN": 828.0, "HSE06": 829.0, "PBEsol": 803.0, "RPBE": 816.0}, {"member": "monoclinic HfO₂", "note": "In r²SCAN it lies 14% above the host's phonon bands. The light atom with the largest share is Si (16%), which is nearest to O at 1.65 Å and O at 1.66 Å.", "r²SCAN": 938.0, "HSE06": 938.0, "PBEsol": 897.0, "RPBE": 911.0}, {"member": "polar orthorhombic HfO₂", "note": "In r²SCAN it lies 7% above the host's phonon bands. It's mostly a motion of the atoms about the light ones.", "r²SCAN": 838.0, "HSE06": 838.0, "PBEsol": 815.0, "RPBE": 832.0}], "agreement": {"margin": 10.0, "all methods": {"on_each_member's_sign": {"agree": 3, "disagree": 0}, "on_each_pair's_order": {"agree": 2, "disagree": 0, "too_close_to_tell": 1}}, "HSE06 against r²SCAN": {"on_each_member's_sign": {"agree": 3, "disagree": 0}, "on_each_pair's_order": {"agree": 2, "disagree": 0, "too_close_to_tell": 1}, "mean_difference": 0.333, "mean_absolute_difference_as_percent_of_the_mean_size": 0.0, "mean_absolute_difference_in_changes_between_members_as_percent_of_their_mean_size": 0.9}, "PBEsol against r²SCAN": {"on_each_member's_sign": {"agree": 3, "disagree": 0}, "on_each_pair's_order": {"agree": 2, "disagree": 0, "too_close_to_tell": 1}, "mean_difference": -29.7, "mean_absolute_difference_as_percent_of_the_mean_size": 3.4, "mean_absolute_difference_in_changes_between_members_as_percent_of_their_mean_size": 16.4}, "RPBE against r²SCAN": {"on_each_member's_sign": {"agree": 3, "disagree": 0}, "on_each_pair's_order": {"agree": 2, "disagree": 0, "too_close_to_tell": 1}, "mean_difference": -15.0, "mean_absolute_difference_as_percent_of_the_mean_size": 1.7, "mean_absolute_difference_in_changes_between_members_as_percent_of_their_mean_size": 19.1}}}]}